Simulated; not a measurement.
{"formula": "Cs2TiSe2S", "space_group": "P-1", "property": "band gap", "method": {"name": "HSE06, without phonons or spin–orbit coupling, but for the values that name the coupling", "program": "dft", "known_error": "In our tests on 150 semiconductors to which it gave 1 to 4 eV, HSE06 missed the measured gap by 0.3 eV on average, and was up to about 1 eV too narrow in ionic ones."}, "notes": ["HSE06's band edges were sought on its k-mesh, at points where the ground state's bands lie at or near their edges, and where its own levels pointed to a narrower gap. So a place that symmetry doesn't fix is usually taken from those bands, and is only rough.", "Coordinates of k are in the reciprocal axes of the conventional cell."], "structure": {"cell": {"a": 7.356, "b": 7.888, "c": 9.12, "alpha": 73.16, "beta": 69.24, "gamma": 65.74}, "sites": [["Cs", "2i", 0.0804, 0.19, 0.1511], ["Cs", "2i", 0.3411, 0.5626, 0.3127], ["Ti", "2i", 0.3777, 0.0507, 0.6726], ["Se", "2i", 0.1696, 0.3541, 0.7268], ["Se", "2i", 0.3909, 0.8282, 0.9044], ["S", "2i", 0.2952, 0.9549, 0.4919]], "relaxed_in": "r²SCAN+rVV10", "starting_structure": "a guess, made by putting other elements into another crystal's structure, and relaxing or resizing it with learned potentials"}, "values": {"band_gap_eV": 2.22, "gap_type": "direct", "valence_top_at": "near k = (0.01, 0.38, 0.31)", "conduction_bottom_at": "near k = (0.01, 0.38, 0.31)", "least_direct_gap_eV": 2.22, "band_gap_with_spin_orbit_eV": 2.2}, "ground_state": {"method": "r²SCAN+rVV10", "program": "dft", "energy_above_hull_meV_per_atom": 31, "band_gap_eV": 1.49, "magnetic_order": "none"}, "notes_on_the_results": {"notes": ["The conduction bands are as low at Γ, to within 0.01 eV.", "The gap with spin–orbit coupling is HSE06's, less the 0.02 eV that the coupling takes from the gap in r²SCAN on this structure."]}, "run_times": {"this_property": ["HSE06 single point with band energies (12 atoms, 40 k-points, bands at 6 k-points): 20 s on 32 vCPUs (AMD EPYC).", "r²SCAN single point (12 atoms, 3×3×3 k-mesh): 18 s on 4 vCPUs (Intel Xeon).", "r²SCAN single point (12 atoms, 100 k-points): 10 s on 16 vCPUs (AMD EPYC).", "r²SCAN single point with band energies, 3 runs (12 atoms, 3×3×3 k-mesh): from 9 s (bands at 38 k-points) to 12 s (bands at 30 k-points) on 16 vCPUs (AMD EPYC), summing to 33 s.", "r²SCAN+SOC single point with band energies (12 atoms, 3×3×3 k-mesh, with a search for the band edges over many further k-points): 21 s on 16 vCPUs (AMD EPYC).", "Together these used 29 vCPU-minutes.", "Of these, the runs added for a study of the band edges with spin–orbit coupling (methods run: r²SCAN, r²SCAN+SOC) used 18 vCPU-minutes.", "A calculation may also rest on runs that weren't added for it."]}}